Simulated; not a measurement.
{"subject": "Diffusion of Ge along the Σ7 (321)[-111] symmetric tilt boundary of Au (fcc)", "series": ["Solutes and the host's own atoms diffusing along the Σ7 (321)[-111] symmetric tilt boundary of Au (fcc), in which the moving element changes", "Diffusion of Ge along grain boundaries of Au (fcc), in which the boundary changes", "Diffusion of Ge along the Σ7 (321)[-111] symmetric tilt boundary of metals, in which the host changes"], "method": "Plane-wave PAW r²SCAN, at a cutoff of 420 eV, with no spin–orbit coupling, zero-point energy, tunnelling or entropy. The periodic cell has 132 sites and one defect, 9.2 Å from its images. Its size is fixed, as are the atoms at its second boundary, 12.4 Å away. The perfect crystal's cell has 108 sites, and meshes that are about as dense. A learned potential proposed the defect's forms and the hops between them, some of several atoms at once, within about 4.5 Å of the boundary. An optimiser of ours then relaxed on r²SCAN's forces the forms that might be lowest, and the forms and saddles of the lowest routes, aiming at 0.03 eV/Å, on 4 k-points and with a Gaussian smearing of 0.25 eV. Those runs had no spin. Hops in which atoms pass from site to site in a ring round the cell were left out. Each relaxed hop was traced from end to end, in steps that move no atom by more than about 1 Å, so a short one may have no points but its ends and its top. No frequencies were calculated. Each energy is a single point on 24 k-points, with a search for lower electronic states, extrapolated from a smearing of 0.15 eV. There the program solves a few k-points and interpolates to the rest, and the search's trials take a coarser mesh. The other methods are such single points on r²SCAN's deciding structures, on 24 k-points, scaled to their own volume of Au: PBEsol (330 eV, lengths × 0.9893) and RPBE (330 eV, lengths × 1.0183). Lengths, charges and moments are r²SCAN's. A route is a chain of hops that carries Ge on without end, at least partly along the named direction, and its migration barrier is its highest point over that defect's lowest form. A guest and its vacancy or extra atom travel together, within about half the cell's width, so routes on which they part are left out. Each activation energy counts from the lowest state in its own cell, so where the boundary binds the mover it can have a higher one than the crystal and still carry more. An activation energy adds the cost of forming that defect from the lowest state of Ge in the same cell, with the host's atoms taken from or given to the perfect crystal.", "known_errors": "In random cases without a gap, a second search, twice as hard and on another potential, changed the easiest direction's value by 0.03 eV on average (2% of the mean value), and by over 0.1 eV in 4 of 32, and the other direction's by 0.02 eV on average (1% of the mean value), and by over 0.1 eV in 3 of 32. In tests, mostly of metals' grain boundaries, a new search in a cell of about twice the area changed the easiest direction's value by 0.15 eV on average (8% of the mean value), and by over 0.1 eV in 7 of 12, and the other direction's by 0.13 eV on average (6% of the mean value), and by over 0.1 eV in 3 of 11. One ordered boundary or interface at 0 K isn't a real one, which is more disordered and has many routes.", "lab_check": "This sort missed its lab check, of activation energies in metals. Differences between guests in one metal were off by 0.41 eV, or 148% of their measured size. Differences between metals' self-diffusion were off by 0.50 eV, or 54% of their measured size. Most guests' measurements are of the triple product, which includes segregation, and were compared with the route's top over the guest in the perfect crystal. The median of three of our higher-energy boundaries stood for a polycrystal. Each was taken in its easiest direction, though a real polycrystal needs the harder ones too.", "clean_boundary": {"method": "r²SCAN", "crystal": "fcc", "sigma": 7, "disorientation_deg": 38.21, "energy_J_m2": 0.347, "excess_volume_A": 0.29, "work_of_separation_J_m2": 1.75, "roomiest_hole_radius_A": 2.3, "roomiest_hole_radius_in_the_bulk_A": 2.06, "repeat_in_coincidence_cells": 1, "found_by": "A search of 2,826 trials on interatomic potentials, ranked by the learned PET-MAD, varied the grains' slide, the boundary's number of atoms and its repeat, at the crystal's composition. r²SCAN relaxed the lowest candidates, and this is the lowest of those that ended soundly, or the simplest that ties with it."}, "doubts": ["Some of these results are doubtful; see the notes after them."], "in_the_perfect_crystal": [{"defect": "Ge on a site", "searched": {"PET-MAD": {"starts": 5, "forms": 1}, "r²SCAN": {"forms": 1}}, "forms": [{"form": "A", "Ge": {"neighbours_A": {"Au": [2.89, 2.9, 2.9, 2.91, 2.91, 2.91, 2.91, 2.92, 2.92, 2.93, 2.93, 2.93]}, "next_atom_beyond_those_A": 4.11, "Voronoi_volume_A3": 17.5, "from_the_nearest_Au_site_A": 0.02, "Bader_charge_e": 0.49}, "over_the_lowest_form_eV": {"r²SCAN": 0.0}}], "lowest_form_over_the_lowest_state_of_Ge_here_eV": {"r²SCAN": 0.0, "PBEsol": 0.0, "RPBE": 0.0}}, {"defect": "Ge in place of Au, with one Au vacancy", "searched": {"PET-MAD": {"starts": 20, "forms": 5, "paths": 8}, "r²SCAN": {"forms": 1, "paths": 2}}, "forms": [{"form": "A", "Ge": {"neighbours_A": {"Au": [2.73, 2.74, 2.74, 2.75, 2.92, 2.94, 3.04, 3.05, 3.05, 3.05, 3.06]}, "next_atom_beyond_those_A": 3.92, "Voronoi_volume_A3": 18.7, "from_the_nearest_Au_site_A": 0.25, "Bader_charge_e": 0.53}, "emptiest_Au_site_before_it_was_emptied": {"neighbours_A": {"Au": [2.92, 2.92, 2.92, 2.92, 2.92, 2.92, 2.92, 2.92, 2.92, 2.92, 2.92, 2.92]}, "next_atom_beyond_those_A": 4.12, "Voronoi_volume_A3": 17.5}, "nearest_atom_to_that_site_now_A": 2.66, "Ge_to_that_A": 2.66, "over_the_lowest_form_eV": {"r²SCAN": 0.0}}], "lowest_form_over_the_lowest_state_of_Ge_here_eV": {"r²SCAN": 0.31, "PBEsol": 0.49, "RPBE": 0.23}, "main_hops": [{"hop": 1, "between_forms": ["A", "A"], "atoms_that_move_A": [["Ge", 2.41]], "Ge_at_the_top": {"neighbours_A": {"Au": [2.54, 2.54, 2.55, 2.55]}, "next_atom_beyond_those_A": 3.2, "Voronoi_volume_A3": 21.0, "Bader_charge_e": 0.65}, "top_over_its_two_ends_eV": {"r²SCAN": [0.14, 0.14]}, "top_over_the_lowest_form_eV": {"r²SCAN": 0.14}}, {"hop": 2, "between_forms": ["A", "A"], "atoms_that_move_A": [["Au", 2.76]], "Au_at_the_top": {"neighbours_A": {"Ge": [2.51], "Au": [2.7, 2.72, 2.76, 2.98, 2.99]}, "next_atom_beyond_those_A": 3.36, "Voronoi_volume_A3": 21.7, "Bader_charge_e": -0.1}, "top_over_its_two_ends_eV": {"r²SCAN": [0.35, 0.35]}, "top_over_the_lowest_form_eV": {"r²SCAN": 0.35}}], "lowest_route_in_any_direction": {"hops_in_a_repeat": 4, "repeat_A": 2.91, "highest_hop": 2, "migration_barrier_eV": {"r²SCAN": 0.35, "PBEsol": 0.53, "RPBE": 0.35}}}, {"defect": "Ge as an interstitial, or on a site beside an interstitial Au atom", "not_calculated": "The learned potential put this defect's forms, and any routes that it found, over 1 eV above another's."}], "at_the_boundary": [{"defect": "Ge on a site", "searched": {"PET-MAD": {"starts": 24, "forms": 8}, "r²SCAN": {"forms": 2}}, "forms": [{"form": "A", "Ge": {"height_A": 0.63, "neighbours_A": {"Au": [2.63, 2.64, 2.65, 2.75, 2.76, 2.76, 2.79, 2.8, 2.98]}, "next_atom_beyond_those_A": 3.76, "Voronoi_volume_A3": 16.8, "from_the_nearest_Au_site_A": 0.11, "Bader_charge_e": 0.57}, "over_the_lowest_form_eV": {"r²SCAN": 0.0}}, {"form": "B", "Ge": {"height_A": 0.84, "neighbours_A": {"Au": [2.58, 2.59, 2.67, 2.73, 2.74, 2.83, 2.87]}, "next_atom_beyond_those_A": 3.16, "Voronoi_volume_A3": 18.1, "from_the_nearest_Au_site_A": 0.31, "Bader_charge_e": 0.61}, "over_the_lowest_form_eV": {"r²SCAN": 0.08}}], "lowest_form_over_the_lowest_state_of_Ge_here_eV": {"r²SCAN": 0.0, "PBEsol": 0.0, "RPBE": 0.0}}, {"defect": "Ge in place of Au, with one Au vacancy", "searched": {"PET-MAD": {"starts": 283, "forms": 290, "paths": 1218}, "r²SCAN": {"forms": 18, "paths": 11, "further_tops_looked_at": 56}}, "forms": [{"form": "A", "Ge": {"height_A": 0.77, "neighbours_A": {"Au": [2.54, 2.64, 2.67, 2.69, 2.75, 2.75, 2.78, 2.88]}, "next_atom_beyond_those_A": 3.71, "Voronoi_volume_A3": 17.7, "from_the_nearest_Au_site_A": 0.18, "Bader_charge_e": 0.6}, "emptiest_Au_site_before_it_was_emptied": {"height_A": 3.25, "neighbours_A": {"Au": [2.82, 2.87, 2.87, 2.87, 2.88, 2.89, 2.89, 2.91, 2.93, 2.95, 2.96, 3.08]}, "next_atom_beyond_those_A": 4.06, "Voronoi_volume_A3": 17.4}, "nearest_atom_to_that_site_now_A": 2.63, "Ge_to_that_A": 2.63, "over_the_lowest_form_eV": {"r²SCAN": 0.0}}, {"form": "B", "Ge": {"height_A": 0.59, "neighbours_A": {"Au": [2.6, 2.61, 2.64, 2.64, 2.66, 2.67, 2.89, 3.07, 3.2]}, "next_atom_beyond_those_A": 3.64, "Voronoi_volume_A3": 16.8, "from_the_nearest_Au_site_A": 0.37, "Bader_charge_e": 0.61}, "emptiest_Au_site_before_it_was_emptied": {"height_A": 0.6, "neighbours_A": {"Au": [2.72, 2.79, 2.79, 2.8, 2.82, 2.82, 2.82, 2.84, 2.91]}, "next_atom_beyond_those_A": 3.77, "Voronoi_volume_A3": 18.0}, "nearest_atom_to_that_site_now_A": 1.85, "Ge_to_that_A": 3.43, "host_atoms_well_off_their_sites": 1, "over_the_lowest_form_eV": {"r²SCAN": 0.03}}, {"form": "C", "Ge": {"height_A": 0.75, "neighbours_A": {"Au": [2.55, 2.65, 2.67, 2.67, 2.77, 2.9]}, "next_atom_beyond_those_A": 3.36, "Voronoi_volume_A3": 19.6, "from_the_nearest_Au_site_A": 0.51, "Bader_charge_e": 0.62}, "emptiest_Au_site_before_it_was_emptied": {"height_A": 0.6, "neighbours_A": {"Au": [2.72, 2.79, 2.79, 2.8, 2.82, 2.82, 2.82, 2.84, 2.91]}, "next_atom_beyond_those_A": 3.77, "Voronoi_volume_A3": 18.0}, "nearest_atom_to_that_site_now_A": 1.88, "Ge_to_that_A": 2.35, "host_atoms_well_off_their_sites": 1, "over_the_lowest_form_eV": {"r²SCAN": 0.06}}, {"form": "D", "Ge": {"height_A": 1.12, "neighbours_A": {"Au": [2.57, 2.6, 2.63, 2.65, 2.71, 2.72, 2.78]}, "next_atom_beyond_those_A": 3.57, "Voronoi_volume_A3": 19.1, "from_the_nearest_Au_site_A": 1.53, "Bader_charge_e": 0.63}, "emptiest_Au_site_before_it_was_emptied": {"height_A": 0.6, "neighbours_A": {"Au": [2.72, 2.79, 2.79, 2.8, 2.82, 2.82, 2.82, 2.84, 2.91]}, "next_atom_beyond_those_A": 3.77, "Voronoi_volume_A3": 18.0}, "nearest_atom_to_that_site_now_A": 1.64, "Ge_to_that_A": 1.64, "over_the_lowest_form_eV": {"r²SCAN": 0.21}}, {"form": "E", "Ge": {"height_A": 1.21, "neighbours_A": {"Au": [2.56, 2.59, 2.62, 2.67, 2.69, 2.77, 3.05, 3.3, 3.34]}, "next_atom_beyond_those_A": 3.73, "Voronoi_volume_A3": 18.7, "from_the_nearest_Au_site_A": 0.22, "Bader_charge_e": 0.62}, "emptiest_Au_site_before_it_was_emptied": {"height_A": 2.65, "neighbours_A": {"Au": [2.82, 2.82, 2.86, 2.87, 2.88, 2.89, 2.91, 2.93, 2.93, 2.96, 2.97]}, "next_atom_beyond_those_A": 3.86, "Voronoi_volume_A3": 18.1}, "nearest_atom_to_that_site_now_A": 2.62, "Ge_to_that_A": 2.8, "over_the_lowest_form_eV": {"r²SCAN": 0.24}}, {"form": "F", "Ge": {"height_A": 0.67, "neighbours_A": {"Au": [2.56, 2.57, 2.61, 2.65, 2.77, 2.77, 2.83, 2.96, 3.02]}, "next_atom_beyond_those_A": 3.64, "Voronoi_volume_A3": 16.6, "from_the_nearest_Au_site_A": 0.16, "Bader_charge_e": 0.6}, "emptiest_Au_site_before_it_was_emptied": {"height_A": 1.45, "neighbours_A": {"Au": [2.79, 2.82, 2.84, 2.84, 2.88, 2.9, 2.94, 2.99, 3.01, 3.08, 3.15]}, "next_atom_beyond_those_A": 3.83, "Voronoi_volume_A3": 18.7}, "nearest_atom_to_that_site_now_A": 2.35, "Ge_to_that_A": 3.94, "over_the_lowest_form_eV": {"r²SCAN": 0.28}}, {"form": "G", "Ge": {"height_A": 0.83, "neighbours_A": {"Au": [2.56, 2.59, 2.65, 2.67, 2.7, 2.76, 2.97]}, "next_atom_beyond_those_A": 3.23, "Voronoi_volume_A3": 18.2, "from_the_nearest_Au_site_A": 0.43, "Bader_charge_e": 0.62}, "emptiest_Au_site_before_it_was_emptied": {"height_A": 2.01, "neighbours_A": {"Au": [2.82, 2.84, 2.86, 2.9, 2.91, 2.93, 2.95, 2.97, 2.97, 2.97, 3.0]}, "next_atom_beyond_those_A": 3.52, "Voronoi_volume_A3": 18.5}, "nearest_atom_to_that_site_now_A": 2.61, "Ge_to_that_A": 3.61, "over_the_lowest_form_eV": {"r²SCAN": 0.29}}], "lowest_form_over_the_lowest_state_of_Ge_here_eV": {"r²SCAN": 0.26, "PBEsol": 0.36, "RPBE": 0.18}, "main_hops": [{"hop": 1, "between_forms": ["one that isn't listed", "F"], "atoms_that_move_A": [["Au", 2.48]], "Au_at_the_top": {"height_A": 1.94, "neighbours_A": {"Ge": [2.65], "Au": [2.73, 2.78, 2.83, 2.94, 3.06, 3.1, 3.17]}, "next_atom_beyond_those_A": 3.4, "Voronoi_volume_A3": 21.1, "Bader_charge_e": -0.06}, "top_over_the_lowest_form_eV": {"r²SCAN": 0.32}}, {"hop": 2, "between_forms": ["one that isn't listed", "one that isn't listed"], "atoms_that_move_A": [["Au", 2.28], ["Au", 1.75], ["Au", 1.07]], "Au_at_the_top": {"height_A": 0.52, "neighbours_A": {"Au": [2.67, 2.72, 2.77, 2.87, 2.88, 2.9]}, "next_atom_beyond_those_A": 3.23, "Voronoi_volume_A3": 20.6, "Bader_charge_e": -0.01}, "top_over_the_lowest_form_eV": {"r²SCAN": 0.33}}, {"hop": 3, "between_forms": ["D", "F"], "atoms_that_move_A": [["Au", 2.64], ["Ge", 1.73]], "Ge_at_the_top": {"height_A": 0.87, "neighbours_A": {"Au": [2.58, 2.61, 2.61, 2.65, 2.67, 2.7, 2.84]}, "next_atom_beyond_those_A": 3.22, "Voronoi_volume_A3": 17.7, "Bader_charge_e": 0.63}, "top_over_its_two_ends_eV": {"r²SCAN": [0.16, 0.1]}, "top_over_the_lowest_form_eV": {"r²SCAN": 0.38}}, {"hop": 4, "between_forms": ["E", "G"], "atoms_that_move_A": [["Au", 2.69]], "Au_at_the_top": {"height_A": 2.01, "neighbours_A": {"Au": [2.73, 2.82, 2.84, 2.84, 2.85, 2.97, 3.25, 3.43], "Ge": [2.97]}, "next_atom_beyond_those_A": 3.57, "Voronoi_volume_A3": 21.6, "Bader_charge_e": -0.02}, "top_over_its_two_ends_eV": {"r²SCAN": [0.2, 0.15]}, "top_over_the_lowest_form_eV": {"r²SCAN": 0.44}}], "lowest_route_along_[-111]": {"hops_in_a_repeat": 11, "repeat_A": {"[-111]": 2.38, "[1-45]": 4.46}, "highest_hop": 4, "migration_barrier_eV": {"r²SCAN": 0.44, "PBEsol": 0.58, "RPBE": 0.41}}, "lowest_route_along_[1-45]": {"hops_in_a_repeat": 11, "repeat_A": {"[-111]": 2.38, "[1-45]": 4.46}, "highest_hop": 4, "migration_barrier_eV": {"r²SCAN": 0.44, "PBEsol": 0.58, "RPBE": 0.41}}}, {"defect": "Ge as an interstitial, or on a site beside an interstitial Au atom", "searched": {"PET-MAD": {"starts": 168, "forms": 53, "paths": 875}, "r²SCAN": {"forms": 6, "paths": 7, "further_tops_looked_at": 27}}, "forms": [{"form": "A", "Ge": {"height_A": 0.57, "neighbours_A": {"Au": [2.54, 2.55, 2.58, 2.59, 2.59, 2.63, 2.75, 2.75, 2.84]}, "next_atom_beyond_those_A": 3.52, "Voronoi_volume_A3": 14.7, "from_the_nearest_Au_site_A": 2.24, "Bader_charge_e": 0.64}, "over_the_lowest_form_eV": {"r²SCAN": 0.0}}, {"form": "B", "Ge": {"height_A": 2.08, "neighbours_A": {"Au": [2.46, 2.57, 2.58, 2.6, 2.63, 2.84, 2.9]}, "next_atom_beyond_those_A": 3.22, "Voronoi_volume_A3": 16.8, "from_the_nearest_Au_site_A": 0.65, "Bader_charge_e": 0.64}, "Au_atom_farthest_off_a_site": {"height_A": 0.23, "neighbours_A": {"Ge": [2.46], "Au": [2.73, 2.73, 2.76, 2.78, 2.78, 2.8, 2.89, 3.06, 3.25]}, "next_atom_beyond_those_A": 3.62, "Voronoi_volume_A3": 16.6, "from_the_nearest_Au_site_A": 1.82}, "Ge_to_that_A": 2.46, "host_atoms_well_off_their_sites": 1, "over_the_lowest_form_eV": {"r²SCAN": 0.2}}, {"form": "C", "Ge": {"height_A": 0.75, "neighbours_A": {"Au": [2.58, 2.63, 2.67, 2.67, 2.68, 2.68, 2.8, 2.87, 3.14]}, "next_atom_beyond_those_A": 3.71, "Voronoi_volume_A3": 16.6, "from_the_nearest_Au_site_A": 0.23, "Bader_charge_e": 0.59}, "Au_atom_farthest_off_a_site": {"height_A": 0.58, "neighbours_A": {"Au": [2.64, 2.66, 2.7, 2.71, 2.78, 2.79, 2.79, 2.8, 2.88]}, "next_atom_beyond_those_A": 3.31, "Voronoi_volume_A3": 16.4, "from_the_nearest_Au_site_A": 2.14}, "Ge_to_that_A": 4.54, "host_atoms_well_off_their_sites": 1, "over_the_lowest_form_eV": {"r²SCAN": 0.24}}, {"form": "D", "Ge": {"height_A": 1.84, "neighbours_A": {"Au": [2.5, 2.55, 2.55, 2.56, 2.59, 2.78]}, "next_atom_beyond_those_A": 3.28, "Voronoi_volume_A3": 17.3, "from_the_nearest_Au_site_A": 1.4, "Bader_charge_e": 0.67}, "Au_atom_farthest_off_a_site": {"height_A": 0.35, "neighbours_A": {"Au": [2.66, 2.67, 2.69, 2.73, 2.79, 2.82, 2.84, 2.86, 2.91]}, "next_atom_beyond_those_A": 3.3, "Voronoi_volume_A3": 17.0, "from_the_nearest_Au_site_A": 1.76}, "Ge_to_that_A": 5.18, "host_atoms_well_off_their_sites": 4, "over_the_lowest_form_eV": {"r²SCAN": 0.33}}, {"form": "E", "Ge": {"height_A": 1.28, "neighbours_A": {"Au": [2.55, 2.57, 2.58, 2.7, 2.83, 2.83, 2.86, 2.96]}, "next_atom_beyond_those_A": 3.32, "Voronoi_volume_A3": 17.3, "from_the_nearest_Au_site_A": 0.56, "Bader_charge_e": 0.61}, "Au_atom_farthest_off_a_site": {"height_A": 0.61, "neighbours_A": {"Au": [2.63, 2.68, 2.7, 2.74, 2.78, 2.8, 2.8, 2.85, 2.93]}, "next_atom_beyond_those_A": 3.3, "Voronoi_volume_A3": 16.7, "from_the_nearest_Au_site_A": 2.05}, "Ge_to_that_A": 4.66, "host_atoms_well_off_their_sites": 1, "over_the_lowest_form_eV": {"r²SCAN": 0.42}}], "lowest_form_over_the_lowest_state_of_Ge_here_eV": {"r²SCAN": 0.38, "PBEsol": 0.5, "RPBE": 0.34}, "main_hops": [{"hop": 1, "between_forms": ["A", "C"], "atoms_that_move_A": [["Ge", 2.46], ["Au", 2.36], ["Au", 2.15]], "Ge_at_the_top": {"height_A": 0.31, "neighbours_A": {"Au": [2.51, 2.51, 2.51, 2.6, 2.64, 2.75, 2.82]}, "next_atom_beyond_those_A": 3.16, "Voronoi_volume_A3": 16.1, "Bader_charge_e": 0.65}, "top_over_its_two_ends_eV": {"r²SCAN": [0.35, 0.11]}, "top_over_the_lowest_form_eV": {"r²SCAN": 0.35}}, {"hop": 2, "between_forms": ["C", "A"], "atoms_that_move_A": [["Ge", 2.67], ["Au", 2.42], ["Au", 2.2]], "Ge_at_the_top": {"height_A": 0.61, "neighbours_A": {"Au": [2.47, 2.48, 2.49, 2.56, 2.62, 2.64]}, "next_atom_beyond_those_A": 3.05, "Voronoi_volume_A3": 15.8, "Bader_charge_e": 0.66}, "top_over_its_two_ends_eV": {"r²SCAN": [0.19, 0.44]}, "top_over_the_lowest_form_eV": {"r²SCAN": 0.44}}, {"hop": 3, "between_forms": ["A", "B"], "atoms_that_move_A": [["Ge", 2.94], ["Au", 1.85]], "Ge_at_the_top": {"height_A": 0.9, "neighbours_A": {"Au": [2.42, 2.48, 2.55, 2.57, 2.61]}, "next_atom_beyond_those_A": 2.87, "Voronoi_volume_A3": 17.3, "Bader_charge_e": 0.67}, "top_over_its_two_ends_eV": {"r²SCAN": [0.54, 0.34]}, "top_over_the_lowest_form_eV": {"r²SCAN": 0.54}}, {"hop": 4, "between_forms": ["E", "B"], "atoms_that_move_A": [["Au", 2.41], ["Au", 2.02], ["Au", 1.01], ["Au", 0.93], ["Ge", 0.92]], "Ge_at_the_top": {"height_A": 1.95, "neighbours_A": {"Au": [2.48, 2.6, 2.62, 2.63, 2.63, 2.87, 2.95, 2.95, 3.13]}, "next_atom_beyond_those_A": 3.31, "Voronoi_volume_A3": 16.6, "Bader_charge_e": 0.63}, "top_over_its_two_ends_eV": {"r²SCAN": [0.15, 0.36]}, "top_over_the_lowest_form_eV": {"r²SCAN": 0.56}}, {"hop": 5, "between_forms": ["D", "E"], "atoms_that_move_A": [["Au", 1.69], ["Ge", 1.54], ["Au", 1.5], ["Au", 1.49], ["Au", 1.45]], "Ge_at_the_top": {"height_A": 1.89, "neighbours_A": {"Au": [2.47, 2.5, 2.51, 2.61, 2.62, 2.79, 2.92]}, "next_atom_beyond_those_A": 3.36, "Voronoi_volume_A3": 16.5, "Bader_charge_e": 0.69}, "top_over_its_two_ends_eV": {"r²SCAN": [0.26, 0.17]}, "top_over_the_lowest_form_eV": {"r²SCAN": 0.58}}], "lowest_route_along_[-111]": {"hops_in_a_repeat": 4, "repeat_A": {"[-111]": 7.14, "[1-45]": 0.0}, "highest_hop": 2, "migration_barrier_eV": {"r²SCAN": 0.44, "PBEsol": 0.63, "RPBE": 0.38}}, "lowest_route_along_[1-45]": {"highest_hop": 5, "migration_barrier_eV": {"r²SCAN": 0.58, "PBEsol": 0.82, "RPBE": 0.52}}}], "result": {"in the perfect crystal": {"carried_in_r²SCAN_by": "Ge in place of Au, with one Au vacancy", "activation_energy_eV": {"r²SCAN": 0.65, "PBEsol": 1.02, "RPBE": 0.58}}, "along [-111]": {"carried_in_r²SCAN_by": "Ge in place of Au, with one Au vacancy", "activation_energy_eV": {"r²SCAN": 0.7, "PBEsol": 0.94, "RPBE": 0.58}}, "along [1-45]": {"carried_in_r²SCAN_by": "Ge in place of Au, with one Au vacancy", "activation_energy_eV": {"r²SCAN": 0.7, "PBEsol": 0.94, "RPBE": 0.58}}, "segregation_energy_eV_negative_if_bound": {"r²SCAN": -0.59, "PBEsol": -0.62, "RPBE": -0.43}, "easiest_top_over_the_lowest_state_in_the_perfect_crystal_eV": {"r²SCAN": 0.1, "PBEsol": 0.32, "RPBE": 0.16}, "easiest_direction_less_the_perfect_crystal_eV": {"r²SCAN": 0.04, "PBEsol": -0.08, "RPBE": 0.0}, "agreement": "In PBEsol the activation energy is lower along the boundary. In r²SCAN and RPBE the difference is within 0.05 eV of zero. They span 0.12 eV, or 150% of the largest.", "with_the_segregation_energy_counted": {"about": "That difference plus the segregation energy is the change in the activation energy of the flux of Ge, while it's dilute and in equilibrium with the perfect crystal. A strongly bound one soon fills its sites, and then gains less.", "easiest_direction_less_the_perfect_crystal_eV": {"r²SCAN": -0.55, "PBEsol": -0.7, "RPBE": -0.43}, "agreement": "The methods agree on the sign. In r²SCAN, PBEsol and RPBE that flux has a lower activation energy along the boundary. They span 0.27 eV, or 39% of the largest."}, "log10_rates": {"about": "The common logarithm of (kT/h) exp(−E/kT), per second, with that activation energy as E. The prefactor is assumed, and entropies and correlation are left out, so it may be off by a few powers of ten.", "at_100_C": {"easiest direction": {"r²SCAN": 3.4, "PBEsol": 0.2, "RPBE": 5.1, "spread": 4.9}, "perfect crystal": {"r²SCAN": 4.1, "PBEsol": -0.9, "RPBE": 5.1, "spread": 6.0}}, "at_400_C": {"easiest direction": {"r²SCAN": 7.9, "PBEsol": 6.1, "RPBE": 8.8, "spread": 2.7}, "perfect crystal": {"r²SCAN": 8.3, "PBEsol": 5.5, "RPBE": 8.8, "spread": 3.3}}}}, "structures": {"of": "Ge in place of Au, with one Au vacancy, at the boundary, relaxed in r²SCAN", "cell_A": [[9.5251, -4.4549, 0.0], [2.3813, 8.9099, 0.0], [0.0, 0.0, 24.8377]], "boundary_at_z_A": 12.42, "symbols": "Au Au Au Au Au Au Au Au Au Au Au Au Au Au Au Au Au Au Au Au Au Au Au Au Au Au Au Au Au Au Au Au Au Au Au Au Au Au Au Au Au Au Au Au Au Au Au Au Au Au Au Au Au Au Au Au Au Au Au Au Au Au Au Au Au Au Au Au Au Au Au Au Au Au Au Au Au Au Au Au Au Au Au Au Au Au Au Au Au Au Au Au Au Au Au Au Au Au Au Au Au Au Au Au Au Au Au Au Au Au Au Au Au Au Au Au Au Au Au Au Au Au Au Au Au Au Au Au Au Au Ge", "lowest_form_A": [[4.02, 5.6, 0.6], [1.84, 7.3, 1.0], [1.71, 4.18, 1.45], [-1.86, 4.18, 23.39], [0.65, 2.84, 23.84], [0.44, 5.6, 24.24], [11.16, 5.6, 0.6], [8.98, 7.3, 1.0], [8.85, 4.18, 1.45], [5.28, 4.18, 23.39], [7.79, 2.84, 23.84], [7.59, 5.6, 24.24], [8.78, 10.05, 0.6], [6.6, 11.75, 1.0], [6.47, 8.64, 1.45], [2.9, 8.64, 23.39], [5.41, 7.3, 23.84], [5.21, 10.05, 24.24], [-0.6, 5.85, 2.02], [-0.58, 3.07, 2.66], [4.17, 4.64, 3.26], [1.79, 6.2, 3.69], [1.8, 3.36, 4.29], [-0.56, 4.96, 4.86], [-0.59, 2.1, 5.42], [1.79, 8.12, 5.97], [1.79, 5.27, 6.57], [1.8, 2.45, 7.07], [-0.54, 4.0, 7.63], [4.11, 5.59, 8.19], [1.8, 7.17, 8.76], [-0.58, 5.87, 9.72], [-0.52, 3.16, 10.4], [4.23, 4.7, 10.94], [1.72, 5.89, 11.32], [-1.69, 3.31, 12.98], [0.62, 1.7, 13.25], [0.69, 4.66, 13.79], [3.01, 3.04, 14.28], [2.98, 5.82, 15.01], [-1.78, 4.28, 15.63], [0.62, 2.72, 16.05], [0.6, 5.56, 16.65], [2.97, 3.95, 17.2], [2.98, 6.84, 17.78], [0.6, 0.8, 18.32], [0.6, 3.65, 18.86], [0.6, 6.52, 19.41], [3.0, 4.94, 19.98], [-1.77, 3.34, 20.56], [0.6, 1.73, 21.13], [0.61, 4.63, 21.58], [2.99, 3.07, 22.17], [2.98, 5.86, 22.82], [6.55, 5.86, 2.01], [6.55, 3.07, 2.66], [11.32, 4.64, 3.26], [8.93, 6.2, 3.7], [8.94, 3.34, 4.26], [6.56, 4.97, 4.84], [6.54, 2.1, 5.41], [8.94, 8.14, 5.96], [8.93, 5.29, 6.47], [8.94, 2.41, 7.01], [6.52, 4.0, 7.58], [11.31, 5.64, 8.15], [8.94, 7.22, 8.75], [8.94, 4.31, 9.15], [6.52, 5.9, 9.74], [6.58, 3.12, 10.38], [11.4, 4.79, 10.9], [8.84, 6.05, 11.39], [9.2, 3.29, 11.8], [5.59, 3.34, 12.99], [7.74, 1.62, 13.38], [7.86, 4.74, 13.82], [10.12, 3.01, 14.44], [10.16, 5.84, 15.01], [5.35, 4.28, 15.61], [7.73, 2.72, 16.08], [7.75, 5.57, 16.64], [10.12, 3.97, 17.22], [10.14, 6.84, 17.78], [7.75, 0.8, 18.34], [7.74, 3.65, 18.87], [7.74, 6.52, 19.41], [10.14, 4.95, 19.98], [5.37, 3.33, 20.56], [7.74, 1.73, 21.14], [7.75, 4.63, 21.58], [10.13, 3.07, 22.18], [10.13, 5.86, 22.82], [4.16, 10.31, 2.02], [4.17, 7.52, 2.66], [8.94, 9.09, 3.26], [6.54, 10.66, 3.69], [6.55, 7.81, 4.26], [4.18, 9.41, 4.85], [4.15, 6.55, 5.44], [6.54, 12.6, 5.97], [6.54, 9.75, 6.48], [6.56, 6.89, 7.01], [4.14, 8.47, 7.62], [8.94, 10.05, 8.14], [6.52, 11.69, 8.73], [6.54, 8.82, 9.18], [4.16, 10.43, 9.77], [4.17, 7.52, 10.41], [9.01, 9.26, 10.95], [6.4, 10.63, 11.46], [6.73, 7.85, 11.79], [3.02, 7.76, 12.95], [5.28, 6.12, 13.35], [5.38, 9.13, 13.86], [7.73, 7.5, 14.41], [7.73, 10.28, 15.01], [2.98, 8.75, 15.59], [5.35, 7.17, 16.09], [5.36, 10.03, 16.64], [7.72, 8.41, 17.22], [7.75, 11.29, 17.79], [5.36, 5.25, 18.34], [5.36, 8.1, 18.87], [5.36, 10.98, 19.41], [7.76, 9.4, 19.98], [2.99, 7.79, 20.56], [5.36, 6.18, 21.14], [5.37, 9.08, 21.58], [7.75, 7.52, 22.18], [7.74, 10.31, 22.82], [1.92, 3.38, 11.64]], "top_of_the_easiest_route_A": [[4.02, 5.6, 0.6], [1.84, 7.3, 1.0], [1.71, 4.18, 1.45], [-1.86, 4.18, 23.39], [0.65, 2.84, 23.84], [0.44, 5.6, 24.24], [11.16, 5.6, 0.6], [8.98, 7.3, 1.0], [8.85, 4.18, 1.45], [5.28, 4.18, 23.39], [7.79, 2.84, 23.84], [7.59, 5.6, 24.24], [8.78, 10.05, 0.6], [6.6, 11.75, 1.0], [6.47, 8.64, 1.45], [2.9, 8.64, 23.39], [5.41, 7.3, 23.84], [5.21, 10.05, 24.24], [-0.6, 5.86, 2.01], [-0.59, 3.08, 2.65], [4.2, 4.65, 3.25], [1.8, 6.22, 3.67], [1.83, 3.37, 4.24], [-0.56, 4.99, 4.85], [-0.57, 2.14, 5.4], [1.81, 8.18, 5.95], [1.83, 5.34, 6.42], [1.84, 2.47, 6.99], [-0.56, 4.09, 7.62], [4.23, 5.67, 8.11], [1.8, 7.29, 8.71], [1.87, 4.38, 9.07], [-0.64, 4.49, 10.41], [4.26, 4.85, 10.94], [1.7, 3.58, 11.76], [-1.61, 3.33, 12.81], [0.55, 1.6, 13.34], [0.55, 4.6, 14.05], [2.94, 2.97, 14.32], [2.9, 5.78, 15.02], [-1.87, 4.23, 15.6], [0.55, 2.62, 16.12], [0.53, 5.54, 16.73], [2.91, 3.92, 17.21], [2.94, 6.81, 17.79], [0.56, 0.76, 18.34], [0.56, 3.62, 18.89], [0.56, 6.51, 19.43], [2.97, 4.93, 19.98], [-1.8, 3.32, 20.56], [0.58, 1.72, 21.14], [0.59, 4.62, 21.59], [2.98, 3.06, 22.17], [2.97, 5.85, 22.82], [6.56, 5.86, 2.02], [6.57, 3.07, 2.67], [11.32, 4.66, 3.25], [8.95, 6.23, 3.71], [8.96, 3.37, 4.27], [6.6, 4.98, 4.86], [6.61, 2.11, 5.46], [8.98, 8.19, 6.06], [8.97, 5.35, 6.5], [9.0, 2.46, 7.09], [6.61, 4.03, 7.61], [11.33, 5.73, 8.15], [9.15, 7.38, 9.06], [9.03, 4.42, 9.18], [6.6, 5.99, 9.67], [6.72, 3.29, 10.43], [11.34, 5.13, 10.94], [8.7, 5.98, 11.55], [9.32, 3.19, 11.7], [5.49, 3.28, 12.92], [7.72, 1.65, 13.38], [7.77, 4.61, 13.82], [10.06, 2.99, 14.46], [10.07, 5.84, 14.93], [5.29, 4.22, 15.6], [7.67, 2.67, 16.09], [7.7, 5.53, 16.62], [10.06, 3.96, 17.22], [10.08, 6.81, 17.77], [7.69, 0.77, 18.35], [7.7, 3.63, 18.87], [7.7, 6.5, 19.4], [10.11, 4.93, 19.98], [5.35, 3.32, 20.55], [7.72, 1.72, 21.14], [7.73, 4.62, 21.58], [10.12, 3.06, 22.18], [10.12, 5.85, 22.82], [4.18, 10.32, 2.01], [4.19, 7.54, 2.65], [8.96, 9.11, 3.28], [6.58, 10.67, 3.71], [6.6, 7.84, 4.28], [4.22, 9.45, 4.82], [4.2, 6.59, 5.39], [6.6, 12.62, 5.98], [6.62, 9.81, 6.5], [6.62, 6.94, 7.0], [4.22, 8.52, 7.56], [9.1, 10.15, 8.32], [6.66, 11.69, 8.84], [6.63, 8.86, 9.18], [4.14, 10.46, 9.71], [4.12, 7.68, 10.34], [8.7, 9.52, 11.15], [6.13, 10.6, 11.6], [6.58, 7.81, 11.78], [2.87, 7.67, 12.85], [5.2, 6.06, 13.37], [5.29, 9.03, 13.91], [7.72, 7.42, 14.32], [7.67, 10.23, 14.97], [2.9, 8.68, 15.57], [5.32, 7.1, 16.08], [5.31, 9.98, 16.65], [7.68, 8.38, 17.19], [7.7, 11.25, 17.78], [5.32, 5.22, 18.32], [5.33, 8.07, 18.87], [5.32, 10.96, 19.41], [7.73, 9.38, 19.98], [2.97, 7.77, 20.56], [5.34, 6.17, 21.13], [5.35, 9.07, 21.58], [7.74, 7.52, 22.17], [7.73, 10.31, 22.82], [1.76, 6.11, 11.1]]}, "notes_on_the_results": {"doubts": ["For Ge as an interstitial, or on a site beside an interstitial Au atom, at the boundary: its highest hop along [-111] moves 3 atoms at once, by 7.3 Å in all, in a cell only 9.2 Å wide, so its barrier may depend on that width.", "For Ge as an interstitial, or on a site beside an interstitial Au atom, at the boundary: its highest hop along [1-45] moves 5 atoms at once, by 7.7 Å in all, in a cell only 9.2 Å wide, so its barrier may depend on that width."]}, "run_times": ["search for forms and paths on the learned potential PET-MAD, 28 runs (107 to 133 atoms): 1 to 874 s each on 8 vCPUs (AMD EPYC, Intel Xeon).", "search for forms and paths on the learned potential PET-MAD, 2 runs (131 to 133 atoms): 5,423 to 6,066 s each on 16 vCPUs (AMD EPYC).", "r²SCAN relaxations of forms, paths and saddles in the DFT code, 72 runs (107 to 133 atoms): 87 to 5,311 s each on 8 vCPUs (AMD EPYC, AMD EPYC 9755, Intel Xeon).", "r²SCAN single point, with a search for lower electronic states, in the DFT code, 5 runs (107 to 132 atoms): 30 to 37 s each on one H200.", "PBEsol stresses of the perfect crystal, for its lattice, in the DFT code (1 atoms): 5 s on 16 vCPUs (AMD EPYC).", "PBEsol single point, with a search for lower electronic states, in the DFT code, 5 runs (107 to 132 atoms): 18 to 25 s each on one H200.", "RPBE stresses of the perfect crystal, for its lattice, in the DFT code (1 atoms): 8 s on 16 vCPUs (AMD EPYC).", "RPBE single point, with a search for lower electronic states, in the DFT code, 4 runs (107 to 132 atoms): 14 to 23 s each on one H200.", "r²SCAN single point, with a search for lower electronic states, in the DFT code, 21 runs (131 to 133 atoms): 561 to 1,678 s each on 16 vCPUs (AMD EPYC, AMD EPYC 9755, Intel Xeon, Intel Xeon 6975P-C).", "PBEsol single point, with a search for lower electronic states, in the DFT code, 7 runs (131 to 133 atoms): 361 to 1,496 s each on 16 vCPUs (AMD EPYC, Intel Xeon).", "RPBE single point, with a search for lower electronic states, in the DFT code, 7 runs (131 to 133 atoms): 346 to 1,080 s each on 16 vCPUs (AMD EPYC, AMD EPYC 9755, Intel Xeon).", "r²SCAN single point, with a search for lower electronic states, in the DFT code, 3 runs (107 to 108 atoms): 36 to 39 s each on one H100.", "RPBE single point, with a search for lower electronic states, in the DFT code, 2 runs (107 to 108 atoms): 13 to 15 s each on one H100.", "PBEsol single point, with a search for lower electronic states, in the DFT code (107 atoms): 20 s on one H100."]}